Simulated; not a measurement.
{"material": "amorphous Si₁₀Ge₈Ga₇Te₇₅", "family": "chalcogenide glasses", "design": {"Ge": 8, "As": 0, "Sb": 0, "Si": 10, "Ga": 7, "chalcogens": {"Te": 100}}, "nominal_atomic_percent": {"Si": 10, "Ge": 8, "Ga": 7, "Te": 75.0}, "method": "One small cell of this glass, which a learned potential quenched from the melt. r²SCAN-D3 in the DFT code relaxed the atoms without spin, in a cell whose volume the potential had set, and HSE06 was run on the result. A gap lies between a cell's highest filled and lowest empty levels at Γ. The gap without tail states leaves about four orbitals per hundred atoms out of each band. The formation energy is from the elements' crystals, with no correction. The quench is many orders of magnitude faster than any real melt's, and the glass has no hydrogen or pores, so a deposited film may be denser or lighter. This composition may crystallise or unmix when it is really melted. In tests r²SCAN-D3 lowered the potential's resting cells by 20 to 75 meV/atom, so the potential's structures are approximate.", "check_against_measurements": "None of these values has been checked against measurements.", "atoms_in_the_cell": {"Ga": 6, "Ge": 6, "Si": 8, "Te": 61}, "shows_crystalline_order": false, "formation_energy_ev_per_atom": -0.009, "r2scan_gap_ev": 0.49, "r2scan_gap_without_tail_states_ev": 0.899, "hse06_gap_ev": 0.731, "hse06_gap_without_tail_states_ev": 1.208, "relaxation": {"converged": true, "steps": 14, "energy_change_ev": -2.281, "largest_force_left_ev_per_angstrom": 0.038}, "structure_from_the_learned_potential": {"cubic_cell_side_angstrom": 14.239, "positions_angstrom": {"Ga": [[10.307, 4.117, 6.068], [0.318, 12.903, 7.237], [4.124, 1.418, 13.788], [14.062, 9.998, 5.566], [6.316, 8.286, 0.758], [0.489, 2.266, 0.762]], "Ge": [[10.065, 3.153, 0.677], [13.824, 13.134, 12.277], [2.985, 9.134, 0.337], [6.618, 2.461, 11.016], [10.814, 12.291, 5.809], [11.2, 1.248, 3.36]], "Si": [[1.724, 6.685, 10.058], [5.548, 10.646, 12.017], [5.426, 12.563, 1.019], [10.241, 5.271, 9.496], [13.858, 8.45, 1.945], [0.691, 1.049, 9.503], [9.171, 3.607, 12.732], [12.736, 3.137, 3.218]], "Te": [[12.039, 6.808, 8.52], [1.821, 13.022, 9.379], [12.364, 13.236, 3.961], [1.431, 8.12, 6.513], [11.034, 10.391, 11.038], [13.829, 1.162, 7.238], [9.438, 14.141, 7.02], [6.215, 4.52, 4.953], [6.563, 8.393, 12.374], [5.904, 8.415, 6.207], [10.379, 0.616, 0.98], [13.558, 8.633, 12.15], [3.349, 1.548, 5.954], [8.659, 7.967, 1.888], [4.167, 3.067, 3.783], [12.563, 4.88, 4.993], [9.157, 10.65, 2.172], [5.67, 0.372, 6.831], [3.25, 7.219, 3.308], [11.381, 12.199, 13.009], [12.065, 8.122, 0.188], [3.125, 13.576, 0.788], [3.06, 10.678, 12.35], [0.938, 10.504, 1.434], [4.603, 0.801, 11.253], [0.907, 8.909, 9.141], [9.429, 12.393, 9.445], [8.789, 4.285, 2.636], [2.447, 3.397, 13.786], [6.562, 14.164, 2.627], [6.944, 12.367, 13.242], [8.796, 6.323, 5.867], [1.368, 12.065, 4.96], [0.809, 2.207, 3.373], [10.931, 5.224, 11.914], [2.408, 2.899, 9.777], [5.344, 11.307, 9.574], [0.459, 4.779, 8.953], [12.606, 4.084, 0.813], [3.813, 10.375, 6.131], [5.58, 12.418, 5.057], [0.883, 6.251, 2.224], [4.478, 6.098, 6.847], [4.895, 6.13, 1.343], [10.274, 8.406, 7.074], [6.766, 4.49, 12.82], [4.207, 6.643, 9.712], [7.725, 10.44, 8.438], [13.125, 1.271, 11.234], [6.436, 2.074, 0.668], [8.998, 1.423, 11.477], [14.017, 13.997, 0.598], [6.705, 3.344, 8.558], [12.559, 11.115, 7.53], [9.05, 2.107, 4.705], [7.767, 5.847, 9.38], [10.746, 3.088, 8.421], [12.393, 8.844, 3.944], [4.99, 10.289, 2.074], [1.229, 6.565, 12.542], [8.927, 10.622, 4.93]]}}, "structure_relaxed_by_dft": {"cubic_cell_side_angstrom": 14.239, "positions_angstrom": {"Ga": [[10.466, 4.197, 6.05], [0.181, 12.985, 7.202], [4.166, 1.43, 13.599], [13.89, 9.984, 5.51], [6.556, 8.399, 0.868], [0.415, 2.077, 0.388]], "Ge": [[9.907, 3.066, 0.604], [13.667, 12.858, 12.131], [3.114, 9.234, 0.364], [6.633, 2.302, 10.852], [10.808, 12.456, 5.742], [11.202, 1.286, 3.31]], "Si": [[1.729, 6.61, 9.9], [5.474, 10.639, 12.022], [5.647, 12.553, 0.916], [10.056, 5.343, 9.491], [13.927, 8.535, 1.934], [0.576, 0.933, 9.485], [9.098, 3.497, 12.622], [12.826, 3.119, 3.072]], "Te": [[11.569, 7.212, 8.753], [1.723, 12.928, 9.333], [12.412, 13.311, 3.905], [1.18, 8.022, 6.479], [10.81, 10.179, 11.457], [13.953, 1.319, 7.132], [9.728, 0.173, 7.096], [6.138, 4.305, 5.292], [6.336, 8.359, 12.489], [5.777, 8.516, 6.092], [10.053, 0.524, 1.103], [0.187, 9.032, 12.476], [3.357, 1.151, 7.061], [9.047, 8.376, 1.718], [3.69, 3.062, 5.042], [12.763, 4.738, 4.934], [9.21, 11.077, 2.14], [6.021, 0.069, 7.102], [3.359, 7.21, 3.33], [11.262, 12.245, 13.208], [12.393, 8.153, 14.127], [3.332, 13.799, 1.071], [3.104, 11.141, 12.681], [1.163, 10.508, 1.728], [4.677, 0.576, 11.119], [0.746, 8.817, 9.13], [9.353, 11.794, 9.715], [9.201, 4.49, 2.582], [2.272, 3.203, 13.121], [6.409, 0.05, 2.535], [7.012, 12.431, 13.082], [8.801, 6.216, 5.472], [1.237, 12.049, 4.985], [0.918, 2.233, 3.017], [10.647, 5.35, 11.942], [2.548, 2.717, 9.811], [5.196, 11.023, 9.581], [0.607, 4.627, 8.821], [12.56, 3.828, 0.598], [3.455, 10.456, 6.085], [5.149, 12.517, 5.173], [1.028, 6.358, 2.068], [4.314, 6.338, 6.788], [5.38, 6.203, 1.778], [10.035, 8.389, 6.775], [6.648, 4.318, 12.637], [4.218, 6.743, 9.605], [7.576, 9.988, 8.551], [13.063, 1.12, 11.219], [6.326, 2.268, 0.583], [8.972, 1.262, 11.47], [0.159, 13.733, 0.378], [6.653, 3.346, 8.415], [12.406, 11.154, 7.466], [9.199, 2.058, 4.865], [7.576, 5.799, 9.209], [10.842, 3.243, 8.455], [12.294, 8.905, 3.804], [5.127, 10.334, 2.051], [1.69, 6.71, 12.427], [8.761, 11.059, 4.858]]}}, "run_times": ["a learned potential's quench at 0.5 K/ps in LAMMPS, 4 melts to a run, 4 runs (400 atoms): 5,703 to 6,991 s each on 4 vCPUs (AMD EPYC).", "a learned potential's quench of 6 small cells in LAMMPS (80 atoms): 250 s on 4 vCPUs (AMD EPYC).", "r²SCAN-D3 relaxation, 6 runs (78 to 82 atoms): 161 to 599 s each on 16 vCPUs (AMD EPYC, Intel Xeon).", "r²SCAN-D3 single point, 6 runs (78 to 82 atoms): 8 to 19 s each on 16 vCPUs (AMD EPYC, Intel Xeon).", "HSE06 single point, 6 runs (78 to 82 atoms): 34 to 101 s each on 16 vCPUs (AMD EPYC, Intel Xeon)."]}